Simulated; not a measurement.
{"formula": "Y3Pd8Cu", "space_group": "R3m", "property": "plasma frequency and Fermi velocity", "method": {"name": "r²SCAN", "program": "The DFT code and BoltzTraP2 26.3.1", "known_error": "In our tests on 28 metals, its plasma frequencies missed the measured ones by 13% in the median and were mostly too high, most of all in the magnets Fe and FeSn, at 1.7 and 2.6 times the measured."}, "notes": ["BoltzTraP2 interpolated the bands from 290 irreducible k-points. The sums over the Fermi surface are at 300 K, without spin–orbit coupling. The plasma frequency is Drude's, unscreened. All electrons are taken to have one mean free path λ, which isn't calculated. Correlations that make electrons heavier are left out."], "values": {"plasma_frequency_eV": 3.24, "rms_fermi_velocity_1e5_m_per_s": 3.77, "resistivity_times_mean_free_path_1e-16_ohm_m2": 18.7, "lowest_plasma_frequency_eV": 3.02, "highest_plasma_frequency_eV": 3.35, "resistivity_times_mean_free_path_along_best_axis_1e-16_ohm_m2": 17.9, "resistivity_times_mean_free_path_along_worst_axis_1e-16_ohm_m2": 20.6}, "structure": {"cell": {"a": 5.338, "c": 26.244}, "sites": [["Y", "3a", 0, 0, 0], ["Y", "3a", 0, 0, 0.1318], ["Y", "3a", 0, 0, 0.5253], ["Pd", "3a", 0, 0, 0.321], ["Pd", "3a", 0, 0, 0.8212], ["Pd", "9b", 0.1669, 0.8331, 0.4045], ["Pd", "9b", 0.1681, 0.8319, 0.9045], ["Cu", "3a", 0, 0, 0.6482]], "relaxed_in": "r²SCAN", "starting_structure": "a guess, made by putting other elements into a known structure and scaling its cell"}, "ground_state": {"method": "r²SCAN", "program": "dft", "energy_above_hull_meV_per_atom": 162, "magnetic_order": "none"}, "notes_on_the_results": {"notes": ["The plasma frequency is 3.35 eV in the ab plane and 3.02 along c, with a root mean square of 3.24. On their own k-mesh, these sums have 0.51 states per eV and atom at the Fermi level.", "The resistivity times λ is 17.9 × 10⁻¹⁶ Ω m² in the ab plane and 20.6 along c, with a harmonic mean of 18.7."]}, "run_times": {"this_property": ["r²SCAN single point with band energies (12 atoms, 242 k-points, bands at 48 k-points): 27 s on 4 vCPUs (AMD EPYC).", "r²SCAN single point with band energies, 4 runs (12 atoms, 242 k-points): from 18 s (bands at 98 k-points) to 53 s (bands at 290 k-points) on 16 vCPUs, summing to 2.5 min.", "BoltzTraP2, band interpolation and Boltzmann transport, 3 runs (12 atoms, 9 bands): from 4 s (48 irreducible k-points) to 6 s (290 irreducible k-points) on 4 vCPUs (AMD EPYC), summing to 15 s.", "Together these used 43 vCPU-minutes."]}}